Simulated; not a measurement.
{"material": "Pbca PdS₂(001) on P4/nmm BiOCl(001)", "family": "junctions of semiconductors and insulators", "design": {"substrate": "BiOCl", "film": "PdS2", "fit": 1}, "method": "One abrupt interface between two stoichiometric slabs in vacuum, at 0 K, with the film strained to the substrate. Indices are on the axes of each space group's standard setting. Each crystal was relaxed beforehand in r²SCAN+rVV10 in VASP. The learned potential PET-MAD ranked its faces and endings, and with D3 chose the arrangement, and but for magnetic metals and some other magnets set the film's thinning and inner displacements and each slab's far face, which DFT holds as they are. r²SCAN+rVV10 in our DFT code (PAW, 480 eV, dipole correction) relaxed up to 6 Å on each side of the interface, and the same atoms of each slab alone, for up to three pairs of endings. The values are those of the pair with the highest work of separation less the cost of its two cuts, which is the potential's less what the bare slabs gain in DFT. Band edges are those of the unstrained bulk crystals in HSE06, plus any spin–orbit shift, lined up by the atoms' potentials in each slab's middle, and followed to the interface along any field there. The spin–orbit shifts of BiOCl and PdS₂ are HSE06's own, on that build. They're how far the whole zone's edges move, against the mean potential, when the coupling is turned on.", "check_against_measurements": {"summary": "The valence offsets were compared with published measurements on 103 pairs, whatever face was measured, and the conduction offsets on 40, many of them derived from measured gaps. They were 0.91 and 0.93 eV off (root mean square). Half of the valence offsets were within 0.38 eV, but 19 missed by over 1 eV, and the worst by 3.9 eV. Sorted afterwards, those with a face that is said to be made neutral by a partly filled plane, or with a warning of a field, did no better than predicting no change, and those with a gap of over 6 eV were about 1.2 eV off. The work and the dipole are unchecked. About a fifth of the library was added after this comparison: most of its magnets, ordered alloys and semimetals, every crystal of over 24 atoms, and those with Pr, Nd or a noble gas.", "properties": {"valence offset": {"bar": "missed, with a mean error in a change of 0.92 eV, against a bar of 0.35 and 1.76 for predicting no change", "least_change_taken_as_resolved": "0.95 eV"}, "conduction offset": {"bar": "missed, with a mean error in a change of 0.70 eV, against a bar of 0.35 and 1.42 for predicting no change", "least_change_taken_as_resolved": "0.95 eV"}}}, "warnings": ["Nothing tests how far the two crystals would react in time, or whether this interface could be grown. Other faces, endings or oxygen contents can give very different values."], "caution": "Some of these results are doubtful; see the notes after them.", "substrate": {"formula": "BiOCl", "space_group": "P4/nmm", "lattice_lengths_A": [3.893, 3.893, 7.352], "face": "(001)", "cells_in_the_ending": 1, "outer_planes_before_relaxing": "Cl, Bi at 1.3 Å, O₂ at 2.6 Å", "on_the_relaxed_bare_face": "each element's outermost atom lies at a depth of 0.0 Å for Cl, 1.4 Å for Bi and 2.6 Å for O", "hse06_gap_eV": 3.24, "r2scan_rvv10_gap_without_spin_orbit_coupling_eV": 3.0, "spin_orbit_coupling_included": true, "bare_ionisation_energy_eV": 8.22, "bare_electron_affinity_eV": 4.98}, "film": {"formula": "PdS2", "space_group": "Pbca", "lattice_lengths_A": [5.48, 5.559, 7.543], "face": "(001)", "cells_in_the_ending": 1, "outer_planes_before_relaxing": "S₂, Pd₂ at 0.6 Å, S₂ at 1.2 Å", "on_the_relaxed_bare_face": "each element's outermost atom lies at a depth of 0.0 Å for S and 0.7 Å for Pd", "note": "The lattice lengths are the unstrained crystal's, and the bare levels the strained film's.", "hse06_gap_eV": 0.87, "r2scan_rvv10_gap_without_spin_orbit_coupling_eV": 0.12, "spin_orbit_coupling_included": true, "bare_ionisation_energy_eV": 5.33, "bare_electron_affinity_eV": 4.46}, "fit": "1 cell of PdS₂(001) on 2 of BiOCl(001), with [010] along [110], in 30.3 Å² and 72 atoms; the film is strained by +0.5% and −1.0% in the plane and +0.8% along its normal", "values": {"valence_offset_eV": 2.72, "conduction_offset_eV": 0.36, "work_of_separation_J_per_m2": 0.38, "shortest_distance_across_A": 3.33, "interface_dipole_eV": -0.17, "alignment": "staggered (type II), with the lower conduction edge in BiOCl and the higher valence edge in PdS₂"}, "standard_errors": {}, "definitions": {"valence_offset_eV": "The film's valence edge less the substrate's.", "conduction_offset_eV": "The film's conduction edge less the substrate's.", "work_of_separation_J_per_m2": "The energy to part the interface into two relaxed slabs, with the film still strained.", "shortest_distance_across_A": "The shortest distance between an atom of the substrate and one of the film.", "interface_dipole_eV": "How far joining raises the film's levels against the substrate's, from where a common vacuum level puts them."}, "search": ["the learned potential PET-MAD, with D3's dispersion, relaxed 32 placings, and has a work of separation of 0.34 J/m² for this one", "BiOCl ends, before relaxing and in one cell of its face, in Cl, Bi at 1.3 Å, O₂ at 2.6 Å", "PdS₂ ends, before relaxing and in one cell of its face, in S₂, Pd₂ at 0.6 Å, S₂ at 1.2 Å"], "other_endings": [], "bonding": "shortest distance across 3.33 Å (Pd–Cl, the film's atom first); contacts within 1.17 times their covalent radii and 0.7 Å of both atoms' shortest: none", "structure": {"cell_A": [[3.893, 3.893, 0.0], [-3.893, 3.893, 0.0], [0.0, 0.0, 56.0]], "symbols": "Cl Bi O O Bi Cl Cl Bi O O Bi Cl Cl Bi O O Bi Cl Cl Bi O O Bi Cl Cl Bi O O Bi Cl Cl Bi O O Bi Cl S S Pd Pd S S S S Pd Pd S S S S Pd Pd S S S S Pd Pd S S S S Pd Pd S S S S Pd Pd S S", "substrate_atoms": 36, "positions_from_the_learned_potential_A": [[-1.95, 3.9, 6.66], [-0.0, 1.95, 8.03], [-0.0, 0.0, 9.29], [1.94, 1.95, 9.29], [-1.95, 3.9, 10.54], [0.0, 1.95, 11.88], [-1.95, 3.89, 14.05], [0.0, 1.95, 15.38], [0.0, 0.0, 16.64], [1.95, 1.95, 16.64], [-1.95, 3.89, 17.9], [0.0, 1.95, 19.23], [-1.95, 3.89, 21.4], [-0.0, 1.94, 22.71], [-0.0, 0.0, 23.98], [1.95, 1.95, 23.98], [-1.94, 3.89, 25.21], [-0.03, 1.96, 26.58], [1.95, 3.9, 6.66], [-0.0, 5.84, 8.03], [-0.0, 3.9, 9.29], [-1.95, 1.95, 9.29], [1.94, 3.9, 10.54], [-0.0, 5.84, 11.88], [1.95, 3.89, 14.05], [-0.0, 5.84, 15.38], [0.0, 3.89, 16.64], [-1.95, 1.95, 16.64], [1.95, 3.89, 17.9], [-0.0, 5.84, 19.23], [1.95, 3.89, 21.4], [-0.01, 5.84, 22.72], [0.0, 3.89, 23.98], [1.95, 5.84, 23.98], [1.94, 3.9, 25.22], [0.02, 5.8, 26.58], [-0.33, 2.41, 49.34], [0.49, 5.49, 49.34], [-1.43, 4.37, 48.69], [2.45, 4.38, 48.69], [1.35, 2.44, 48.1], [0.52, 7.16, 48.1], [-0.59, 4.4, 45.58], [2.48, 5.22, 45.58], [0.52, 2.44, 44.96], [0.52, 6.33, 44.96], [-2.26, 4.37, 44.34], [2.45, 3.55, 44.34], [-0.32, 2.43, 41.78], [0.5, 5.5, 41.78], [-1.43, 4.39, 41.16], [2.46, 4.39, 41.16], [1.35, 2.45, 40.54], [0.53, 7.17, 40.54], [-0.59, 4.4, 37.98], [2.48, 5.22, 37.98], [0.52, 2.44, 37.36], [0.52, 6.33, 37.36], [-2.26, 4.37, 36.74], [2.45, 3.55, 36.74], [-0.32, 2.43, 34.18], [0.5, 5.5, 34.18], [-1.43, 4.39, 33.55], [2.46, 4.39, 33.56], [1.35, 2.45, 32.94], [0.53, 7.17, 32.95], [-0.59, 4.39, 30.44], [2.47, 5.23, 30.45], [0.52, 2.43, 29.85], [0.51, 6.34, 29.85], [-2.27, 4.36, 29.2], [2.44, 3.55, 29.2]], "relaxed_positions_A": [[-1.95, 3.9, 6.66], [-0.0, 1.95, 8.03], [-0.0, 0.0, 9.29], [1.94, 1.95, 9.29], [-1.95, 3.9, 10.54], [0.0, 1.95, 11.88], [-1.95, 3.89, 14.05], [0.0, 1.95, 15.38], [0.0, 0.0, 16.64], [1.95, 1.95, 16.64], [-1.95, 3.89, 17.9], [0.0, 1.95, 19.23], [-1.95, 3.89, 21.4], [0.0, 1.94, 22.74], [-0.0, -0.0, 23.99], [1.95, 1.95, 23.99], [-1.94, 3.89, 25.24], [-0.04, 1.97, 26.57], [1.95, 3.9, 6.66], [-0.0, 5.84, 8.03], [-0.0, 3.9, 9.29], [-1.95, 1.95, 9.29], [1.94, 3.9, 10.54], [0.0, 5.84, 11.88], [1.95, 3.89, 14.05], [0.0, 5.84, 15.38], [0.0, 3.89, 16.64], [-1.95, 1.95, 16.64], [1.95, 3.89, 17.9], [0.0, 5.84, 19.23], [1.95, 3.89, 21.4], [-0.0, 5.84, 22.74], [-0.0, 3.89, 23.99], [1.95, 5.84, 23.99], [1.94, 3.9, 25.24], [0.03, 5.8, 26.57], [-0.33, 2.41, 49.36], [0.49, 5.48, 49.35], [-1.44, 4.37, 48.7], [2.45, 4.38, 48.7], [1.34, 2.44, 48.11], [0.52, 7.16, 48.11], [-0.59, 4.4, 45.59], [2.47, 5.22, 45.59], [0.52, 2.44, 44.98], [0.52, 6.33, 44.98], [-2.27, 4.37, 44.35], [2.44, 3.55, 44.35], [-0.32, 2.43, 41.79], [0.5, 5.5, 41.8], [-1.43, 4.38, 41.17], [2.46, 4.39, 41.17], [1.35, 2.45, 40.55], [0.53, 7.17, 40.55], [-0.6, 4.4, 38.0], [2.47, 5.22, 37.99], [0.52, 2.44, 37.37], [0.52, 6.33, 37.37], [-2.27, 4.37, 36.75], [2.44, 3.55, 36.75], [-0.32, 2.43, 34.19], [0.5, 5.5, 34.19], [-1.43, 4.39, 33.57], [2.46, 4.39, 33.57], [1.35, 2.45, 32.95], [0.53, 7.17, 32.95], [-0.59, 4.4, 30.42], [2.47, 5.23, 30.42], [0.53, 2.44, 29.82], [0.51, 6.35, 29.82], [-2.26, 4.37, 29.17], [2.44, 3.56, 29.17]], "largest_force_eV_per_A": 0.073}, "notes_on_the_results": {"warnings": ["The comparison with measurements had no search of the whole zone, and took every spin–orbit shift from r²SCAN, so it doesn't test how the edges of BiOCl and PdS₂ are found here."]}, "run_times": ["structure search with the learned potential PET-MAD and D3 (72 atoms): 147 s on 16 vCPUs (AMD EPYC).", "r²SCAN+rVV10 potentials and edges of a bulk crystal in our DFT code, 2 runs (6 to 12 atoms): 4 to 5 s each on 16 vCPUs (AMD EPYC).", "HSE06 band edges of a bulk crystal in our DFT code, 2 runs (6 to 12 atoms): 6 to 8 s each on 16 vCPUs (AMD EPYC).", "r²SCAN+rVV10 relaxation of a slab in our DFT code, 3 runs (36 to 72 atoms): 54 to 191 s each on 16 vCPUs (Intel Xeon).", "r²SCAN+rVV10 single point of a slab in our DFT code, 3 runs (36 to 72 atoms): 27 to 162 s each on 16 vCPUs (Intel Xeon).", "HSE06 band edges of BiOCl, at listed points and over the zone, in our DFT code (6 atoms): 12 s on 16 vCPUs (AMD EPYC).", "HSE06 band edges of BiOCl over the zone, without and with spin–orbit coupling, each started from r²SCAN, in our DFT code (6 atoms): 32 s on 16 vCPUs (Intel Xeon).", "HSE06 band edges of PdS₂, at listed points and over the zone, in our DFT code (12 atoms): 15 s on 16 vCPUs (AMD EPYC).", "HSE06 band edges of PdS₂ over the zone, without and with spin–orbit coupling, each started from r²SCAN, in our DFT code (12 atoms): 177 s on 16 vCPUs (Intel Xeon)."]}